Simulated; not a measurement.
{"formula": "RaGd2PtO5", "space_group": "P4/mbm", "property": "magnetic ground state among collinear orders", "method": {"name": "r²SCAN", "program": "dft", "known_error": "On compounds whose moments are Gd's in our tests, it told rightly whether a magnet has a net moment or is an antiferromagnet in 74 of 88, and gave a net moment to 14 of the 68 antiferromagnets."}, "notes": ["The moments are spins alone, and a site's is that within a sphere whose radius is about 0.4 of its atom's shortest bond.", "The values with spin–orbit coupling rest on a further run, with no atom moved and the spins started along c. All the others leave it out.", "Nearly all the compounds of Ra from which the hull is built are copies of like elements' compounds, so a missing competing phase is likelier than usual.", "The gap in r²SCAN is typically 20 to 30% too narrow, by our tests.", "With spin–orbit coupling a gap in r²SCAN is usually too narrow, so it needn't be nearer the real one than the gap without."], "caution": "Some of these results are doubtful; see the notes after them.", "values": {"magnetic_order": "antiferromagnetic", "kind_of_order_is_decided_in_this_method": true, "net_moment_μB_per_formula_unit": 0.0, "site_moments_μB": {"Gd": [6.85, -6.85]}, "with_spin_orbit": {"sizes_of_spin_moments_μB": {"Gd": 6.82}}, "without_it_on_the_same_k_points": {"sizes_of_spin_moments_μB": {"Gd": 6.85}}, "list_of_orders": [{"order": "spins opposed in none of the Gd–Gd pairs at 3.29 Å, all at 3.48 Å, none at 4.93 Å and all at 5.94 Å", "energy_meV_per_magnetic_atom": -2.5}, {"order": "the ground state's order (spins opposed in none of the Gd–Gd pairs at 3.29 Å, all at 3.48 Å, none at 4.93 Å and none at 5.94 Å)", "energy_meV_per_magnetic_atom": -2.4}, {"order": "spins opposed in none of the Gd–Gd pairs at 3.29 Å, half at 3.48 Å, all at 4.93 Å and all at 5.94 Å", "energy_meV_per_magnetic_atom": -1.9}, {"order": "spins opposed in none of the Gd–Gd pairs at 3.29 Å, half at 3.48 Å, all at 4.93 Å and none at 5.94 Å", "energy_meV_per_magnetic_atom": -1.7}, {"order": "parallel spins", "energy_meV_per_magnetic_atom": 0}]}, "structure": {"cell": {"a": 6.67, "c": 5.941}, "sites": [["Ra", "2a", 0, 0, 0], ["Gd", "4h", 0.1746, 0.6746, 0.5], ["Pt", "2d", 0, 0.5, 0], ["O", "2b", 0, 0, 0.5], ["O", "8k", 0.3621, 0.8621, 0.26]], "relaxed_in": "r²SCAN", "starting_structure": "a guess, made by putting other elements into another crystal's structure, with its cell estimated from like compounds, by learned potentials and a fit to DFT's volumes"}, "ground_state": {"method": "r²SCAN", "program": "dft", "energy_above_hull_meV_per_atom": 0}, "notes_on_the_results": {"notes": ["By their coarse meshes of k-points, the list's energies can be several meV off.", "Spins are parallel out to 3.29 Å, and opposed in all of the Gd–Gd pairs at 3.48 Å and in none at 4.93 Å. The spins form (100) layers 1.0 to 2.3 Å apart, two up and two down. The pairs that O bridges at over 140° are Gd–O–Gd at 4.93 Å (180°), all parallel.", "This is the lowest state found from 11 collinear starts. The list's distances and energies, per Gd, are from rougher runs with fewer k-points, on the structure relaxed from parallel spins. With the full k-points, and relaxed only where that promised a gain, this state lies 2.4 meV per Gd below parallel spins. Relaxing this order promised next to no gain, so its structure is the one to which the parallel start relaxed. The order that is lowest in the list has no final run to set against this one, so the pattern of the opposed spins is in doubt. The list leaves out further states, from −1.4 up."]}}